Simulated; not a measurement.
{"formula": "SrAl2C2", "space_group": "P-3m1", "property": "Bader charges", "method": {"name": "r²SCAN, with Bader's analysis of the density", "program": "our DFT code", "known_error": "In our tests on over 100 crystals, our DFT code's and VASP's mean charges of an element differed by 0.01 e in the median, and by about 0.3 e at most, in perchlorates, where our DFT code's match a calculation with all the electrons."}, "notes": ["A Bader charge is not an oxidation state: in a salt it's usually smaller, and in an alloy it also counts how the atoms share the space.", "Our own script averages the atoms' charges, and gives any maximum of the density on a bond between two like atoms of a non-metal or metalloid to those atoms."], "structure": {"cell": {"a": 3.519, "c": 6.584}, "sites": [["Sr", "1a", 0, 0, 0], ["Al", "2d", "1/3", "2/3", 0.3732], ["C", "2d", "1/3", "2/3", 0.6987]], "relaxed_in": "r²SCAN", "starting_structure": "a guess, made by putting other elements into another crystal's structure, and relaxing or resizing it with learned potentials"}, "values": {"mean_charges_e": {"Sr": 1.35, "Al": 2.29, "C": -2.96}, "mean_basin_volumes_Å3": {"Sr": 17.0, "Al": 4.9, "C": 21.9}}, "ground_state": {"method": "r²SCAN", "program": "our DFT code", "energy_above_hull_meV_per_atom": 0, "magnetic_order": "none"}, "notes_on_the_results": {"notes": ["The remaining notes are on the crystal's structure and ground state.", "At its size, the gap in r²SCAN is typically 20 to 40% too narrow, by our tests, and can be under half the real one."]}, "run_times": {"this_property": ["Our DFT code, r²SCAN single point with Bader charges (5 atoms, 648 k-points): 6 s on 4 vCPUs (AMD EPYC)."]}}